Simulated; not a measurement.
{"material": "Pm-3m ZrRu(100) on P6₃/mmc MoS₂(0001)", "family": "metals on semiconductors and insulators", "design": {"substrate": "MoS2", "film": "ZrRu", "fit": 1}, "method": "One abrupt interface between two stoichiometric slabs in vacuum, at 0 K, with the film strained to the substrate. Indices are on the axes of each space group's standard setting. Each crystal was relaxed beforehand in r²SCAN+rVV10 in VASP. The learned potential PET-MAD ranked its faces and endings, and with D3 chose the arrangement, and but for magnetic metals and some other magnets set the film's thinning and inner displacements and each slab's far face, which DFT holds as they are. r²SCAN+rVV10 in our DFT code (PAW, 480 eV, dipole correction) relaxed up to 6 Å on each side of the interface, and the same atoms of each slab alone, for up to three pairs of endings. The values are those of the pair with the highest work of separation less the cost of its two cuts, which is the potential's less what the bare slabs gain in DFT. Band edges are those of the unstrained bulk crystals in HSE06, plus any spin–orbit shift from r²SCAN in VASP, lined up by the atoms' potentials in each slab's middle, and followed to the interface along any field there.", "check_against_measurements": {"summary": "The barriers were compared with published measurements on 249 pairs, whatever face was measured and with a pair's two barriers related by its measured gap, and were 0.45 eV off for electrons and 0.53 for holes (root mean square), with the largest misses on wide gaps. Their differences between two substrates under one metal beat predicting none, though for electrons only narrowly without the gaps of over 5 eV, but those between two metals on one substrate didn't: they were 0.44 eV off against 0.38, though 70% of those measured at 0.2 eV or more had the right sign. The works were compared with those of 62 pairs, mostly from liquid drops on ceramics or glass and then raised by 28% (the median by which the solid metals' calculated surface energies exceed their liquids' measured surface tensions), and were 0.76 J/m² too high on average, most of all on nitrides, SiC and diamond, and their differences were worse than predicting none (1.04 against 0.54 J/m²). The dipole is unchecked. Where two metals' barriers were calculated to differ by 0.65 eV or more, the measured difference was typically a third of that, so a ranking of metals is the calculation's, and may not hold in real contacts. The 25 electron barriers that were calculated at 0.6 eV or less, with 1.5 eV or more for holes, were 0.5 eV too low on average. About a fifth of the library was added after this comparison: most of its magnets, ordered alloys and semimetals, every crystal of over 24 atoms, and those with Pr, Nd or a noble gas. Eleven electron barriers with those metals, seven of them Cr's, were then 0.77 eV off, or 0.43 without Cr on BN, which was 2.2 eV too low. Three more were stopped unfinished.", "properties": {"electron barrier": {"bar": "missed, with an error in a change of substrate of 0.63 eV, against a bar of 0.40 and 1.31 for predicting no change", "least_change_taken_as_resolved": "0.65 eV"}, "hole barrier": {"bar": "missed, with an error in a change of substrate of 0.80 eV, against a bar of 0.40 and 1.71 for predicting no change", "least_change_taken_as_resolved": "0.8 eV"}}, "failed": {"a barrier's change between two metals on one substrate": "an error of 0.44 eV, against a bar of 0.40 and 0.38 for predicting no change", "work of separation": "an error in a change of 1.04 J/m², against a bar of 0.45 and 0.54 for predicting no change"}}, "known_limit": "Against measurements of liquid metals on crystals with a gap, this method's works of separation did worse than predicting no change. They are those of ideal, clean faces, and can be many times the measured ones, above all on diamond, SiC and nitrides.", "warnings": ["Nothing tests how far the two crystals would react in time, or whether this interface could be grown. Other faces, endings or oxygen contents can give very different values."], "caution": "Some of these results are doubtful; see the notes after them.", "substrate": {"formula": "MoS2", "space_group": "P6_3/mmc", "lattice_lengths_A": [3.175, 3.175, 12.402], "face": "(0001)", "cells_in_the_ending": 1, "outer_planes_before_relaxing": "S, Mo at 1.6 Å", "on_the_relaxed_bare_face": "each element's outermost atom lies at a depth of 0.0 Å for S and 1.6 Å for Mo", "hse06_gap_eV": 1.45, "r2scan_rvv10_gap_without_spin_orbit_coupling_eV": 1.01, "spin_orbit_coupling_included": true, "bare_ionisation_energy_eV": 5.73, "bare_electron_affinity_eV": 4.29}, "film": {"formula": "ZrRu", "space_group": "Pm-3m", "lattice_lengths_A": [3.254, 3.254, 3.254], "face": "(100)", "cells_in_the_ending": 1, "outer_planes_before_relaxing": "Zr, Ru at 1.6 Å", "on_the_relaxed_bare_face": "each element's outermost atom lies at a depth of 0.0 Å for Zr and 1.5 Å for Ru", "note": "The lattice lengths are the unstrained crystal's, and the bare levels the strained film's.", "bare_work_function_eV": 4.2}, "fit": "5 cells of ZrRu(100) on 6 of MoS₂(0001), with [010] along [11-20], in 52.4 Å² and 112 atoms; the film is strained by +1.4% and −2.4% in the plane and +0.2% along its normal", "values": {"electron_barrier_eV": 0.55, "hole_barrier_eV": 0.9, "work_of_separation_J_per_m2": 2.05, "shortest_distance_across_A": 2.55, "interface_dipole_eV": -0.64}, "standard_errors": {}, "definitions": {"electron_barrier_eV": "The substrate's conduction edge less the Fermi level.", "hole_barrier_eV": "The Fermi level less the substrate's valence edge.", "work_of_separation_J_per_m2": "The energy to part the interface into two relaxed slabs, with the film still strained.", "shortest_distance_across_A": "The shortest distance between an atom of the substrate and one of the film.", "interface_dipole_eV": "How far joining raises the film's levels against the substrate's, from where a common vacuum level puts them."}, "search": ["the learned potential PET-MAD, with D3's dispersion, relaxed 32 placings of 2 pairs of endings, and has a work of separation of 2.46 J/m² for this one", "MoS₂ ends, before relaxing and in one cell of its face, in S, Mo at 1.6 Å", "ZrRu ends, before relaxing and in one cell of its face, in Zr, Ru at 1.6 Å"], "other_endings": ["in the same DFT with ZrRu ending in Ru, Zr at 1.6 Å, which ranks 0.40 J/m² behind: electron barrier 0.54 eV, hole barrier 0.90 eV, dipole −0.78 eV and work of separation 1.74 J/m², with a bare work function of 4.05 eV for ZrRu and Ru–S nearest across (its joined cell's furthest atom, of Ru, moved 0.33 Å)"], "bonding": "shortest distance across 2.55 Å (Zr–S, the film's atom first); contacts within 1.17 times their covalent radii and 0.7 Å of both atoms' shortest: Zr–S 24.8 per nm² at 2.55–2.86 Å", "structure": {"cell_A": [[3.175, 0.0, 0.0], [0.0, 16.497, 0.0], [0.0, 0.0, 48.0]], "symbols": "S Mo S S Mo S S Mo S S Mo S S Mo S S Mo S S Mo S S Mo S S Mo S S Mo S S Mo S S Mo S S Mo S S Mo S S Mo S S Mo S S Mo S S Mo S S Mo S S Mo S S Mo S S Mo S S Mo S S Mo S Ru Zr Ru Zr Ru Zr Ru Zr Ru Zr Ru Zr Ru Zr Ru Zr Ru Zr Ru Zr Ru Zr Ru Zr Ru Zr Ru Zr Ru Zr Ru Zr Ru Zr Ru Zr Ru Zr Ru Zr", "substrate_atoms": 72, "positions_from_the_learned_potential_A": [[1.59, 0.92, 6.56], [3.17, 1.83, 8.11], [1.59, 0.92, 9.67], [3.17, 1.83, 12.72], [1.59, 0.92, 14.27], [3.17, 1.83, 15.83], [1.59, 0.92, 18.92], [3.17, 1.83, 20.47], [1.59, 0.92, 22.03], [0.0, 1.83, 25.13], [1.59, 0.86, 26.64], [0.0, 1.74, 28.36], [3.17, 3.67, 6.56], [1.59, 4.58, 8.11], [3.17, 3.67, 9.67], [1.59, 4.58, 12.72], [-0.0, 3.67, 14.27], [1.59, 4.58, 15.83], [-0.0, 3.67, 18.92], [1.59, 4.58, 20.47], [-0.0, 3.67, 22.03], [1.59, 4.53, 25.13], [0.0, 3.65, 26.69], [1.59, 4.66, 28.36], [1.59, 6.42, 6.56], [3.17, 7.33, 8.11], [1.59, 6.42, 9.67], [-0.0, 7.33, 12.72], [1.59, 6.42, 14.27], [-0.0, 7.33, 15.83], [1.59, 6.42, 18.92], [-0.0, 7.33, 20.47], [1.59, 6.42, 22.03], [0.0, 7.25, 24.97], [1.59, 6.43, 26.59], [0.0, 7.46, 28.17], [3.17, 9.17, 6.56], [1.59, 10.08, 8.11], [3.17, 9.17, 9.67], [1.59, 10.08, 12.72], [-0.0, 9.16, 14.27], [1.59, 10.08, 15.83], [-0.0, 9.16, 18.92], [1.59, 10.08, 20.47], [-0.0, 9.16, 22.03], [1.59, 10.08, 24.85], [0.0, 9.15, 26.41], [1.59, 10.1, 27.93], [1.59, 11.92, 6.56], [3.17, 12.83, 8.11], [1.59, 11.92, 9.67], [3.17, 12.83, 12.72], [1.59, 11.91, 14.27], [3.17, 12.83, 15.83], [1.59, 11.91, 18.92], [3.17, 12.83, 20.47], [1.59, 11.91, 22.03], [3.17, 12.87, 24.87], [1.59, 11.94, 26.41], [3.17, 12.82, 28.06], [3.17, 14.66, 6.56], [1.59, 15.58, 8.11], [3.17, 14.67, 9.67], [1.59, 15.58, 12.72], [-0.0, 14.66, 14.27], [1.59, 15.58, 15.83], [-0.0, 14.66, 18.92], [1.59, 15.58, 20.47], [-0.0, 14.66, 22.03], [1.59, 15.64, 24.96], [0.0, 14.66, 26.48], [1.59, 15.43, 28.16], [3.16, 5.32, 41.44], [1.57, 6.97, 40.18], [3.16, 5.32, 38.44], [1.58, 6.97, 36.88], [3.16, 5.31, 35.22], [1.58, 6.97, 33.6], [3.16, 5.42, 32.03], [1.59, 6.81, 30.2], [3.16, 2.02, 41.44], [1.57, 3.67, 40.18], [3.16, 2.02, 38.44], [1.58, 3.68, 36.88], [3.16, 2.03, 35.23], [1.58, 3.67, 33.53], [3.16, 1.92, 32.07], [0.01, 3.64, 30.1], [3.16, 15.22, 41.44], [1.57, 0.37, 40.18], [3.16, 15.22, 38.44], [1.58, 0.38, 36.88], [3.16, 15.21, 35.2], [1.58, 0.36, 33.6], [3.17, 15.21, 31.87], [1.58, 0.6, 30.22], [3.16, 11.92, 41.44], [1.57, 13.57, 40.18], [3.16, 11.92, 38.44], [1.58, 13.57, 36.88], [3.16, 11.93, 35.22], [1.58, 13.59, 33.59], [3.17, 11.93, 31.96], [1.58, 13.64, 30.26], [3.16, 8.62, 41.44], [1.57, 10.27, 40.18], [3.16, 8.62, 38.44], [1.58, 10.27, 36.88], [3.16, 8.62, 35.22], [1.58, 10.28, 33.68], [3.17, 8.62, 31.95], [1.59, 10.23, 30.5]], "relaxed_positions_A": [[1.59, 0.92, 6.56], [3.17, 1.83, 8.11], [1.59, 0.92, 9.67], [3.17, 1.83, 12.72], [1.59, 0.92, 14.27], [3.17, 1.83, 15.83], [1.59, 0.92, 18.92], [3.17, 1.83, 20.47], [1.59, 0.92, 22.03], [-0.0, 1.85, 25.21], [1.58, 0.87, 26.7], [-0.0, 1.72, 28.45], [3.17, 3.67, 6.56], [1.59, 4.58, 8.11], [3.17, 3.67, 9.67], [1.59, 4.58, 12.72], [0.0, 3.67, 14.27], [1.59, 4.58, 15.83], [0.0, 3.67, 18.92], [1.59, 4.58, 20.47], [0.0, 3.67, 22.03], [1.58, 4.53, 25.21], [-0.0, 3.65, 26.76], [1.59, 4.67, 28.43], [1.59, 6.42, 6.56], [3.17, 7.33, 8.11], [1.59, 6.42, 9.67], [0.0, 7.33, 12.72], [1.59, 6.42, 14.27], [0.0, 7.33, 15.83], [1.59, 6.42, 18.92], [0.0, 7.33, 20.47], [1.59, 6.42, 22.03], [-0.0, 7.25, 25.03], [1.59, 6.43, 26.64], [-0.0, 7.45, 28.22], [3.17, 9.17, 6.56], [1.59, 10.08, 8.11], [3.17, 9.17, 9.67], [1.59, 10.08, 12.72], [0.0, 9.16, 14.27], [1.59, 10.08, 15.83], [0.0, 9.16, 18.92], [1.59, 10.08, 20.47], [0.0, 9.16, 22.03], [1.58, 10.09, 24.92], [-0.0, 9.15, 26.46], [1.59, 10.1, 28.0], [1.59, 11.92, 6.56], [3.17, 12.83, 8.11], [1.59, 11.92, 9.67], [3.17, 12.83, 12.72], [1.59, 11.91, 14.27], [3.17, 12.83, 15.83], [1.59, 11.91, 18.92], [3.17, 12.83, 20.47], [1.59, 11.91, 22.03], [3.17, 12.84, 24.93], [1.59, 11.94, 26.48], [3.17, 12.82, 28.14], [3.17, 14.66, 6.56], [1.59, 15.58, 8.11], [3.17, 14.67, 9.67], [1.59, 15.58, 12.72], [0.0, 14.66, 14.27], [1.59, 15.58, 15.83], [0.0, 14.66, 18.92], [1.59, 15.58, 20.47], [0.0, 14.66, 22.03], [1.58, 15.64, 25.04], [-0.0, 14.63, 26.53], [1.58, 15.38, 28.21], [3.16, 5.32, 41.5], [1.58, 6.97, 40.24], [3.16, 5.32, 38.5], [1.58, 6.98, 36.94], [3.17, 5.32, 35.28], [1.58, 6.99, 33.67], [3.17, 5.44, 32.1], [1.58, 6.82, 30.27], [3.16, 2.02, 41.5], [1.58, 3.67, 40.24], [3.16, 2.02, 38.5], [1.58, 3.68, 36.94], [3.17, 2.03, 35.28], [1.58, 3.68, 33.58], [3.17, 1.91, 32.13], [-0.0, 3.64, 30.15], [3.16, 15.22, 41.5], [1.58, 0.37, 40.24], [3.16, 15.22, 38.5], [1.58, 0.38, 36.94], [3.17, 15.21, 35.27], [1.58, 0.35, 33.66], [3.17, 15.21, 31.95], [1.58, 0.61, 30.26], [3.16, 11.92, 41.5], [1.58, 13.57, 40.24], [3.16, 11.92, 38.5], [1.58, 13.58, 36.94], [3.17, 11.93, 35.28], [1.58, 13.59, 33.65], [3.16, 11.94, 32.02], [1.58, 13.63, 30.38], [3.16, 8.62, 41.5], [1.58, 10.27, 40.24], [3.16, 8.62, 38.5], [1.58, 10.28, 36.94], [3.17, 8.63, 35.29], [1.58, 10.28, 33.73], [3.17, 8.62, 32.01], [1.58, 10.23, 30.58]], "largest_force_eV_per_A": 0.078}, "notes_on_the_results": {"warnings": ["The joined cell has rearranged, moving an atom of Zr in ZrRu by 1.6 Å, and another search could end elsewhere."]}, "run_times": ["structure search with the learned potential PET-MAD and D3 (112 atoms): 116 s on 16 vCPUs (Intel Xeon).", "r²SCAN+rVV10 potentials and edges of a bulk crystal in our DFT code (6 atoms): 5 s on 16 vCPUs (Intel Xeon).", "HSE06 band edges of a bulk crystal in our DFT code (6 atoms): 6 s on 16 vCPUs (AMD EPYC).", "r²SCAN+rVV10 relaxation of a slab in our DFT code, 5 runs (40 to 112 atoms): 45 to 681 s each on 16 vCPUs (AMD EPYC).", "r²SCAN+rVV10 single point of a slab in our DFT code, 5 runs (40 to 112 atoms): 46 to 253 s each on 16 vCPUs (AMD EPYC)."]}